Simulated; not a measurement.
{"film": "amorphous In–Ga–Zn oxide (In:Ga:Zn = 5:1:3)", "defect": "an added N₂ molecule", "series": "N₂ molecules in amorphous In–Ga–Zn oxide (In:Ga:Zn = 5:1:3), from site to site", "method": "Plane-wave PAW DFT in our DFT code, at the one k-point (¼, ¼, ¼) and at the film's own fixed lattice. r²SCAN found the structures, with the middle of a smooth cutoff at 330 eV in the searches and then at 540 eV. HSE06, DD-PBE0 and HISS are single points at those structures, at 510 eV. DD-PBE0 has 1/ε∞ = 0.255 of exact exchange, by the film's calculated ε∞, and HISS is a double range-separated hybrid. An even number of electrons was relaxed without spin, and then tested for a lower magnetic state in r²SCAN, but not in the hybrids. \"HSE06, relaxed\" is no single point, but has each structure converged again in HSE06. At each charge DFT relaxed starting structures about the site. Where a first round of those gave a form of the wanted sort, with an even number of electrons, a learned potential proposed more. The lowest form of that sort was taken, which needn't be the lowest in the cell. Where hops were searched, it then settled, step by step, into any lower minimum that it reaches with its charge kept, either over less than 0.2 eV or, if that minimum is no hop away, by a way no higher than its lowest hop. The film wasn't annealed about it. Only whole, neutral N₂ was searched. The first starts lay within about 3.5 Å of the chosen O, and were followed wherever they relaxed to. No dispersion correction was added, which would lower a molecule's energy in the film. Its turning and rattling are treated as harmonic vibrations, which is crude in a wide void. A formation energy counts from the free molecule at rest. The edges are from a 2×2×2 mesh through Γ. Electrons that spread over more than a quarter of the atoms are the band's, and give no value. Atoms' charges and spins, lengths and harmonic wavenumbers are r²SCAN's, the last with all but the defect's own atoms held. A free energy adds the ideal gases, those atoms' modes and an O₂'s spin states, less the chosen O's three modes for each O of the film that those atoms include or replace, and no other change in the film's vibrations or edges. To see whether the glass itself had relaxed, each of r²SCAN's forms was undone and relaxed, which can miss a gain. A form one hop away wasn't, and may include one. It's the end of a hop that was recorded, and others may end lower. In, Ga and Zn count as bonded to O, F or N within 2.65, 2.35 and 2.5 Å, and to Cl within 0.35 more. Two anions are bonded within 2.1 Å, or 2.3 with Cl. A metal's count of O leaves out an added O₂. Its bond to O is broken or made if it passes that length by 0.15 Å on both sides. Coordinates are in Å from the middle of the defect's anions, or from the O that has most of a lone hole, as are a form's distances to the chosen site and to other forms. The film's change leaves out any atom that is added or taken out, with its bonds.", "film's_making": "The film is modelled by 6 cubic, periodic and stoichiometric cells of 168 atoms, with no surface and no hydrogen of their own. A learned potential cooled each from a melt, at 10 K/ps from 1,900 to 700 K, at no pressure. 2 more of this film's cells were dropped for beginning to crystallise. r²SCAN relaxed the cells to zero pressure, though a cube keeps a shear stress of about 1 GPa, and aged them: it put a vacancy (neutral, and +2) or a proton at each O, or a hydride beside each metal atom, relaxed, undid that and relaxed again, and kept any form that was over 0.04 eV lower with no O–O or metal–metal bond. A wider search can still find lower ones. A sputtered or ALD film isn't made so, and its structure may differ.", "known_errors": "At 30 sites of ten such defects in three compositions, r²SCAN's search was repeated with up to twice the starts and other random shakes. Of their 55 forms, 51 kept their energy within 0.05 eV. The other four differed by 0.3 to 0.5 eV (20 to 35% of r²SCAN's mean gap), two each way, so a search can miss a lower form. In cells four times as large, relaxed again in r²SCAN at the lower cutoff and with no new search, 55 formation energies moved by 0.13 eV, and 39 levels by 0.12 (root mean squares; both about 9% of that gap). Those of charged added O, of two holes and of two trapped electrons moved by up to 0.5. At the same structures, 16 r²SCAN levels differed in VASP by 0.04 eV, and 47 formation energies by 0.08 (root mean squares; 3 and 6% of that gap).", "lab_check": "No energy or level of this defect in an amorphous film was compared with a measurement, so those and their trends with composition are unchecked.", "cell": {"atoms": "In40 Ga8 Zn24 O96", "side_Å": 12.89, "film's_density_g/cm³": 6.31}, "site": "cell 6, site 152, an O that was chosen beside its cell's widest void", "cell's_gap_eV": {"r²SCAN": 1.07, "HSE06": 2.14, "DD-PBE0": 2.88, "HISS": 3.07, "HSE06, relaxed": 2.16}, "charges": [{"charge": "0", "starting_structures": "27", "it_is": "an N₂ molecule", "bonds": ["N–N at 1.100 Å"], "its_anions": [{"atom": "N", "its_metals_(and_how_many_O_each_has)": "Zn at 2.18 Å (5 O)", "Bader_charge_e": -0.13}, {"atom": "N", "its_metals_(and_how_many_O_each_has)": "In at 2.53 Å (5 O)", "Bader_charge_e": -0.04}], "from_the_chosen_site_Å": 2.52, "film's_change": {"furthest_move": "O by 0.21 Å"}, "atoms_within_3.5_Å_xyz": "N -0.49 -0.04 -0.25; N 0.49 0.04 0.25; Zn -0.42 -2.45 0.73; Zn -1.42 0.61 -2.12; O -0.27 -1.19 2.37; O -2.23 1.05 1.38; O 0.76 2.27 1.50; O 0.43 0.14 -2.82; O 0.84 -2.65 -0.78; O 2.67 0.44 -1.16; In 1.20 0.56 2.63; O -0.71 2.44 -1.51; In 1.80 -1.32 -1.96; In 1.29 1.95 -2.12; In -1.10 2.93 0.56; O -2.26 -2.45 0.14; In -3.39 -0.54 0.35", "its_own_atoms'_wavenumbers_cm⁻¹": [2304, 311, 285, 227, 216, 160], "formation_energy_eV": {"r²SCAN": 1.34, "HSE06": 1.81, "DD-PBE0": 1.79, "HISS": 1.7, "HSE06, relaxed": 1.8}, "to_add_for_a_free_energy_eV": {"against": "1 bar of N₂", "100 °C": 0.63}}], "note_on_the_runs": "A run of rough relaxations has up to four, with the time of all and the steps of the longest.", "run_times": ["rough r²SCAN relaxations of a search, in our DFT code, 8 runs (168 to 170 atoms): 169 to 1,173 s each on 4 vCPUs (AMD EPYC, Intel Xeon).", "relaxations with a learned potential, and not DFT (170 atoms): 7 s on one shared H100.", "r²SCAN relaxation and single point, in our DFT code, 2 runs (168 to 170 atoms): 315 to 324 s each on 8 vCPUs (AMD EPYC, AMD EPYC 9755).", "single points in HSE06, DD-PBE0, HISS, with the search for lower states, in our DFT code (170 atoms): 41 s on one H100.", "HSE06 relaxation and single point, in our DFT code (170 atoms): 29 s on one H100.", "r²SCAN force constants by finite differences, in our DFT code, 2 runs (168 to 170 atoms): 363 to 703 s each on 8 vCPUs (AMD EPYC 9755).", "the molecule N₂ in each method, with its modes, in our DFT code (2 atoms): 208 s on 8 vCPUs (AMD EPYC 9755).", "rough r²SCAN relaxations of a search, in our DFT code (168 atoms): 57 s on 8 vCPUs (AMD EPYC).", "single points in HSE06, DD-PBE0, HISS, with the search for lower states, in our DFT code (168 atoms): 61 s on one H200.", "HSE06 relaxation and single point, in our DFT code (168 atoms): 23 s on one H200.", "single points in r²SCAN, HSE06, DD-PBE0, HISS, with the search for lower states, in our DFT code (168 atoms): 125 s on one H200.", "single points in HSE06, with the search for lower states, in our DFT code (168 atoms): 42 s on one H200."]}